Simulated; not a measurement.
{"formula": "ScZrIr", "space_group": "Pnma", "property": "orbital make-up of the electronic states", "method": {"name": "r²SCAN, with Löwdin's projections of the states", "program": "our DFT code", "known_error": "In our tests on 61 crystals, our DFT code and VASP agreed within 0.05 eV on a centre and 1 point on a share nine times in ten, but another choice of orbitals often changes a share by 10 to 60% of itself, and typically moves a centre by 0.1 eV, or by 0.3 for an early metal's d and 0.7 for a metal's p."}, "notes": ["Our DFT code projects the states on free atoms' orbitals, made orthogonal by Löwdin's method, and our own script averages over energy, so counts and shares are approximate.", "A shell's centre is the mean energy of the middle 80% of its filled states, over all its element's atoms, and its marks are the means around their 10% and 90% points. Its count includes its share of the bonds, so a formally empty shell has one too.", "Energies are from the Fermi level, and states are counted down to −12 eV, or −17 for Sc 3d and Zr 4d. A shell may have gaps between its marks, so its centre is a mean and needn't be a level. Weight in a distant band can pull a mark far out, and the centre too.", "Densities of states are of both spins, and are converged to about 5%, except beside narrow peaks and in dips. Those at the Fermi level are averaged over about 0.1 eV, so beside a steep edge they take in its tail.", "The rest of the states lies in shells that aren't named, such as most elements' outer s, or in no orbital, as between the atoms. Most metals' empty p shells aren't projected on, so their neighbours' counts and shares take in part of that weight.", "The d shell of Sc is wide enough to take in part of the neighbours' states, so its weight in the filled states and at the Fermi level can be too high.", "These states are calculated without spin–orbit coupling, which would split Ir 5d."], "values": {"filled_shells": {"Sc 3d": {"electrons_per_atom": 1.7, "centre_eV": -1.93, "lower_mark_eV": -3.9, "upper_mark_eV": -0.2}, "Zr 4d": {"electrons_per_atom": 3.1, "centre_eV": -2.29, "lower_mark_eV": -4.1, "upper_mark_eV": -0.3}, "Ir 5d": {"electrons_per_atom": 8.0, "centre_eV": -3.05, "lower_mark_eV": -3.8, "upper_mark_eV": -2.1}}, "states_at_the_fermi_level_per_eV_per_atom": 0.89, "mean_states_per_eV_per_atom_in_ranges_from_the_fermi_level": {"−1.5 to 0 eV": 0.69, "−0.3 to 0 eV": 0.86, "0 to 0.3 eV": 0.83, "0 to 1.5 eV": 0.83}, "shares_at_the_fermi_level_percent": {"Zr 4d": 36, "Sc 3d": 32, "Ir 5d": 9, "the rest": 24}, "states_at_the_fermi_level_per_eV_per_atom_of_its_element": {"Sc 3d": 0.85, "Zr 4d": 0.95, "Ir 5d": 0.23}}, "structure": {"cell": {"a": 6.681, "b": 4.521, "c": 8.082}, "sites": [["Sc", "4c", 0.0096, 0.25, 0.1753], ["Zr", "4c", 0.149, 0.25, 0.5821], ["Ir", "4c", 0.2526, 0.25, 0.9142]], "relaxed_in": "r²SCAN", "starting_structure": "a guess, made by putting other elements into another crystal's structure, and relaxing or resizing it with learned potentials"}, "ground_state": {"method": "r²SCAN", "program": "our DFT code", "energy_above_hull_meV_per_atom": 0, "magnetic_order": "none"}, "notes_on_the_results": {"notes": ["Within 1.5 eV of the Fermi level the density of states, per eV and atom and averaged over about 0.1 eV, is highest (1.61) at the upper end of that range. Within 1.5 eV of the Fermi level it is lowest (0.41) at −1.15 eV."]}, "run_times": {"this_property": ["Our DFT code, r²SCAN single point with density of states (12 atoms, 240 k-points, 1,200-point k-mesh for the density of states): 33 s on 16 vCPUs (AMD EPYC)."]}}